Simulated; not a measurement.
{"series": "Reactions of ScCl3 in the gas: abstraction at Sc–Cl", "what_changes": "the other molecule", "about": "These values are gathered from the members' own records, and the series may have further members that aren't given here. A pair of members is compared in the methods that have both. The methods disagree on it if two put it in opposite orders, each by more than any stated margin, and it's otherwise too close to tell if one is within that margin. Signs are counted likewise. A percentage is null where the mean size is within the margin. Agreement between methods doesn't show that they're right.", "quantities": [{"quantity": "the reaction's enthalpy at 298 K, in kJ/mol", "methods_and_checks": ["Single points in def2-TZVPD in PySCF, on ωB97X-D3(BJ) structures (or in a few cases ωB97X-V's) that the learned potential OrbMol-v2 proposed, with harmonic thermal terms. Each is one reaction of free molecules in the gas, which was listed by rule, and the pair may react faster in another way. Against measurements on small molecules, ωB97M-V missed three of our five marks. Its reaction enthalpies are off by 7 kJ/mol on average (8%) in 27 cases with no transition metal, which passed, and by 20 (24%) in 14 with one, which missed. Its 16 rates of abstraction are off threefold on average, which passed. Its 12 other rates are off twentyfold, and their changes between like cases by 106%, which missed. The worst are its only two of transition metals: Ti(NMe2)4 with NH3 is ten million times too slow, for no known reason, and Fe(CO)4 with H2, which changes spin, 20,000 times too fast. Its 20 activation energies are off by 7 kJ/mol (42%), which missed. In that order CCSD(T), which lacks that Ti case, is off by 6%, 16%, elevenfold, eightfold and 21%. Four more cases have no calculated rate. Nearly all the rates are of silanes and germanes, and none is of Mo, W, Ru, Rh or Ir, nor of an exchange between centres, a silylation, an addition to an oxo or a transfer of O."], "members": [{"member": "ScCl3 + CH3 → ScCl2 + CH3Cl", "ωB97M-V": 131.6, "PW6B95-D3(BJ)": 141.5, "PBE0-D3(BJ)": 147.3, "r²SCAN-D4": 175.0}, {"member": "ScCl3 + GeH3 → ScCl2 + GeH3Cl", "note": "Its own record has doubts.", "ωB97M-V": 78.5, "PW6B95-D3(BJ)": 87.2, "PBE0-D3(BJ)": 93.1, "r²SCAN-D4": 109.0}, {"member": "ScCl3 + H → ScCl2 + HCl", "note": "Its own record has doubts.", "ωB97M-V": 55.3, "PW6B95-D3(BJ)": 67.6, "PBE0-D3(BJ)": 75.3, "r²SCAN-D4": 83.9}, {"member": "ScCl3 + SiCl3 → ScCl2 + SiCl4", "ωB97M-V": 22.3, "PW6B95-D3(BJ)": 46.2, "PBE0-D3(BJ)": 51.7, "r²SCAN-D4": 66.8}, {"member": "ScCl3 + SiH3 → ScCl2 + SiH3Cl", "note": "Its own record has doubts.", "ωB97M-V": 24.8, "PW6B95-D3(BJ)": 41.6, "PBE0-D3(BJ)": 51.1, "r²SCAN-D4": 66.6}], "agreement": {"margin": 4.0, "all methods": {"on_each_member's_sign": {"agree": 5, "disagree": 0}, "on_each_pair's_order": {"agree": 9, "disagree": 0, "too_close_to_tell": 1}}, "PW6B95-D3(BJ) against ωB97M-V": {"on_each_member's_sign": {"agree": 5, "disagree": 0}, "on_each_pair's_order": {"agree": 9, "disagree": 0, "too_close_to_tell": 1}, "mean_difference": 14.3, "mean_absolute_difference_as_percent_of_the_mean_size": 22.9, "mean_absolute_difference_in_changes_between_members_as_percent_of_their_mean_size": 13.7}, "PBE0-D3(BJ) against ωB97M-V": {"on_each_member's_sign": {"agree": 5, "disagree": 0}, "on_each_pair's_order": {"agree": 9, "disagree": 0, "too_close_to_tell": 1}, "mean_difference": 21.2, "mean_absolute_difference_as_percent_of_the_mean_size": 33.9, "mean_absolute_difference_in_changes_between_members_as_percent_of_their_mean_size": 14.8}, "r²SCAN-D4 against ωB97M-V": {"on_each_member's_sign": {"agree": 5, "disagree": 0}, "on_each_pair's_order": {"agree": 9, "disagree": 0, "too_close_to_tell": 1}, "mean_difference": 37.8, "mean_absolute_difference_as_percent_of_the_mean_size": 60.4, "mean_absolute_difference_in_changes_between_members_as_percent_of_their_mean_size": 16.4}}}, {"quantity": "the enthalpy of the fastest path's highest saddle over the free reactants at 298 K, in kJ/mol", "methods_and_checks": ["Single points in def2-TZVPD in PySCF, on ωB97X-D3(BJ) structures (or in a few cases ωB97X-V's) that the learned potential OrbMol-v2 proposed, with harmonic thermal terms. Each is one reaction of free molecules in the gas, which was listed by rule, and the pair may react faster in another way. Against measurements on small molecules, ωB97M-V missed three of our five marks. Its reaction enthalpies are off by 7 kJ/mol on average (8%) in 27 cases with no transition metal, which passed, and by 20 (24%) in 14 with one, which missed. Its 16 rates of abstraction are off threefold on average, which passed. Its 12 other rates are off twentyfold, and their changes between like cases by 106%, which missed. The worst are its only two of transition metals: Ti(NMe2)4 with NH3 is ten million times too slow, for no known reason, and Fe(CO)4 with H2, which changes spin, 20,000 times too fast. Its 20 activation energies are off by 7 kJ/mol (42%), which missed. In that order CCSD(T), which lacks that Ti case, is off by 6%, 16%, elevenfold, eightfold and 21%. Four more cases have no calculated rate. Nearly all the rates are of silanes and germanes, and none is of Mo, W, Ru, Rh or Ir, nor of an exchange between centres, a silylation, an addition to an oxo or a transfer of O."], "members": [{"member": "ScCl3 + CH3 → ScCl2 + CH3Cl", "ωB97M-V": 94.4, "PW6B95-D3(BJ)": 75.9, "PBE0-D3(BJ)": 74.0, "r²SCAN-D4": 73.5}, {"member": "ScCl3 + GeH3 → ScCl2 + GeH3Cl", "note": "Its own record has doubts.", "ωB97M-V": 5.6, "PW6B95-D3(BJ)": 1.4, "PBE0-D3(BJ)": 0.5, "r²SCAN-D4": 9.1}, {"member": "ScCl3 + H → ScCl2 + HCl", "note": "Its own record has doubts.", "ωB97M-V": 5.8, "PW6B95-D3(BJ)": 9.5, "PBE0-D3(BJ)": 9.5, "r²SCAN-D4": 8.4}, {"member": "ScCl3 + SiH3 → ScCl2 + SiH3Cl", "note": "Its own record has doubts.", "ωB97M-V": -26.4, "PW6B95-D3(BJ)": -28.7, "PBE0-D3(BJ)": -29.5, "r²SCAN-D4": -23.4}], "agreement": {"margin": 4.0, "all methods": {"on_each_member's_sign": {"agree": 3, "disagree": 0, "too_close_to_tell": 1}, "on_each_pair's_order": {"agree": 5, "disagree": 0, "too_close_to_tell": 1}}, "PW6B95-D3(BJ) against ωB97M-V": {"on_each_member's_sign": {"agree": 3, "disagree": 0, "too_close_to_tell": 1}, "on_each_pair's_order": {"agree": 5, "disagree": 0, "too_close_to_tell": 1}, "mean_difference": -5.33, "mean_absolute_difference_as_percent_of_the_mean_size": 21.7, "mean_absolute_difference_in_changes_between_members_as_percent_of_their_mean_size": 18.9}, "PBE0-D3(BJ) against ωB97M-V": {"on_each_member's_sign": {"agree": 3, "disagree": 0, "too_close_to_tell": 1}, "on_each_pair's_order": {"agree": 5, "disagree": 0, "too_close_to_tell": 1}, "mean_difference": -6.23, "mean_absolute_difference_as_percent_of_the_mean_size": 24.4, "mean_absolute_difference_in_changes_between_members_as_percent_of_their_mean_size": 20.5}, "r²SCAN-D4 against ωB97M-V": {"on_each_member's_sign": {"agree": 4, "disagree": 0}, "on_each_pair's_order": {"agree": 5, "disagree": 0, "too_close_to_tell": 1}, "mean_difference": -2.95, "mean_absolute_difference_as_percent_of_the_mean_size": 22.7, "mean_absolute_difference_in_changes_between_members_as_percent_of_their_mean_size": 20.3}}}]}